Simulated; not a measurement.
{"title": "Diffusion of W through RhSi, as an interstitial", "series": ["Guests in RhSi, between the sites", "W in silicides, between the sites"], "method": "Plane-wave PAW DFT in our DFT code, in a neutral periodic cell of the ideal crystal, of fixed size, at 0 K, with no zero-point energy or spin–orbit coupling. The learned potential PET-OMat-S 1.0 proposed starting structures, and gives none of the values. r²SCAN relaxed them with quicker settings: a 2×2×2 k-mesh, a smearing of 0.2 eV, coarser grids, larger cores for a host's late metals, and plane waves that fade out around 390 eV. r²SCAN's energies are single points at those structures, on a 6×6×5 mesh (interpolated from a coarser one) with that cutoff at 450 eV and a search for lower electronic and magnetic states, and are extrapolated from a smearing of 0.1 eV to none. PBEsol, RPBE and optB86b-vdW gave single points on the coarse mesh, with spin only where r²SCAN has moments and with those structures stretched to each one's own lattice, and take r²SCAN's correction for the mesh.", "search": "The potential found 28 forms and tried 111 paths between them. r²SCAN then made 32 relaxations, screened the saddles that could matter by single points, and made 31 climbing-image elastic bands, from bent starts. No saddle's vibrations were calculated. The search lets the guest push out a host atom that stays near, but adds no other defect to the ideal crystal. This is diffusion through the perfect lattice, while in a real film grain boundaries are often much faster.", "definitions": "The migration barrier is the highest saddle of the lowest path found on which the guest can travel without end, over the defect's lowest form. The highest saddle over the guest's own element is the solution energy plus the barrier. The guest comes from body-centred cubic W. A relaxation volume is by how much the defect would swell the crystal at a fixed shape (which the bulk modulus also assumes), and directions are on the conventional cell's three axes.", "known_errors": "Interstitials' barriers in compounds haven't been checked against measurements. In tests, a final mesh 1.6 times as dense moved 9 barriers by 0.01 eV on average (0.4% of their size, and 0.03 eV at most), and 21 vacancies' formation energies by 0.03 eV on average (1.4% of their size, and 0.13 eV at most). Cells of twice the size moved 14 barriers by 0.09 eV on average (3.0% of their size, and 0.39 eV at most), and 12 vacancies' formation energies by 0.07 eV on average (2.3% of their size, and 0.29 eV at most). VASP in our DFT code's place moved 7 barriers by 0.01 eV on average (0.3% of their size, and 0.02 eV at most), and 4 vacancies' formation energies by 0.01 eV on average (0.3% of their size, and 0.02 eV at most). The search can miss a lower path or form. Of 53 routes that a test searched again, twice as hard and with other potentials, 4 ended with a saddle or a resting form over 0.1 eV lower, and 2 with one that much higher, by up to 23% of the barrier. ", "host": {"name": "RhSi", "structure": "MnP type", "space_group": "Pnma (62)", "r²SCAN lattice constants, Å": [5.545, 3.092, 6.376], "r²SCAN bulk modulus, GPa": 218, "supercell": "96 sites, at least 11.26 Å from their images", "formation energy, eV per atom": {"r²SCAN": -0.85, "PBEsol": -0.88, "RPBE": -0.79, "optB86b-vdW": -0.78}, "r²SCAN mean Bader charges, e": {"Rh": -0.81, "Si": 0.81}, "r²SCAN chemical potentials, in eV from the pure elements'": {"Rh-rich": {"Rh": 0.0, "Si": -1.69}, "Si-rich": {"Rh": -1.69, "Si": 0.0}}}, "values": {"migration barrier, eV": {"r²SCAN": 0.94, "PBEsol": 1.0, "RPBE": 0.93, "optB86b-vdW": 1.01}, "solution energy, eV": {"r²SCAN": 4.75, "PBEsol": 4.72, "RPBE": 4.35, "optB86b-vdW": 4.42}, "highest saddle over the guest's own element, eV": {"r²SCAN": 5.69, "PBEsol": 5.73, "RPBE": 5.28, "optB86b-vdW": 5.43}, "directions": "That barrier is for travel along [0 1 0] or any equivalent.", "migration barrier within the (1 0 0) plane or any equivalent, eV": {"r²SCAN": 1.24, "PBEsol": 1.44, "RPBE": 1.26, "optB86b-vdW": 1.36}, "migration barrier in all three dimensions, eV": {"r²SCAN": 1.35, "PBEsol": 1.55, "RPBE": 1.32, "optB86b-vdW": 1.4}, "with the guest never resting on a host atom's site": {"lowest such form over the lowest of all, eV": {"r²SCAN": 0.46, "PBEsol": 0.69, "RPBE": 0.41, "optB86b-vdW": 0.44}, "migration barrier from that form, eV": {"r²SCAN": 0.48, "PBEsol": 0.32, "RPBE": 0.52, "optB86b-vdW": 0.56}}, "agreement": "r²SCAN, PBEsol, RPBE and optB86b-vdW put the migration barrier from 0.93 to 1.01 eV, a spread of 9% of r²SCAN's value."}, "rates": {"about": "Each is log₁₀ of a rate in s⁻¹, as ν exp(−E/kT) with that functional's energy. ν is 2.3 THz, the frequency in a sine-shaped well of the limiting hop's r²SCAN height, length and mass. That leaves out the entropy and the number of equivalent hops, which can add two or more decades, and an error of 0.1 eV is 0.75 decades at 400 °C.", "one interstitial's passages over the highest saddle": {"100 °C": {"r²SCAN": -0.4, "PBEsol": -1.2, "RPBE": -0.2, "optB86b-vdW": -1.2}, "400 °C": {"r²SCAN": 5.3, "PBEsol": 4.8, "RPBE": 5.4, "optB86b-vdW": 4.8}, "800 °C": {"r²SCAN": 7.9, "PBEsol": 7.7, "RPBE": 8.0, "optB86b-vdW": 7.6}}}, "the lowest form, in r²SCAN": {"form": "The guest is on a site of Rh, 0.18 Å from its centre. Empty or shared site: Si (2.4 Å from the guest). An atom of Rh (2.5 Å from the guest) lies off the sites, 2.21 Å from an atom of Si. An atom of Si (2.9 Å from the guest) lies off the sites, 2.21 Å from an atom of Rh.", "guest's nearest atoms' distances, Å": {"Si": [2.47, 2.51, 2.53, 2.58, 2.67, 2.86], "Rh": [2.48, 2.83, 2.92, 2.98, 2.98, 3.2]}, "guest's Bader charge, e": 0.56, "guest's Bader volume, Å³": 15.2, "guest's moment, μB": 0.46, "relaxation volume, Å³": 24.1, "atoms around the guest (x y z from it, Å)": "Si -1.03 -1.45 1.70; Rh -1.77 1.57 -0.73; Si 0.97 0.17 2.31; Si 1.84 -1.46 -0.93; Si -1.09 1.68 1.62; Si 1.79 1.76 -0.90; Rh 2.76 0.16 0.61; Si -1.62 0.07 -2.36; Rh 0.03 -2.92 0.07; Rh -2.85 -0.15 0.86; Rh 0.00 -1.58 -2.53; Rh 0.06 1.85 -2.60; Rh 0.06 3.35 0.10"}, "the highest saddle, in r²SCAN": {"on a hop in which": "the guest moves 1.41 Å", "guest's nearest atoms' distances, Å": {"Si": [2.36, 2.4, 2.65, 2.67], "Rh": [2.46, 2.48, 2.74, 2.79]}, "guest's Bader charge, e": 0.44, "guest's Bader volume, Å³": 15.1, "guest's moment, μB": 0.0, "relaxation volume, Å³": 22.2, "atoms around the guest (x y z from it, Å)": "Si -2.12 1.00 -0.24; Si 0.44 -0.45 2.32; Rh -0.86 -0.62 -2.23; Rh 1.99 -0.61 -1.33; Si -1.86 -1.87 -0.28; Si 0.16 2.62 0.46; Rh 1.95 1.20 1.51; Rh -0.90 1.42 2.23; Rh -0.91 -2.22 1.93; Si 0.90 0.99 -2.82; Rh -0.84 2.44 -1.78; Rh 1.85 -2.12 1.42; Rh 1.90 2.46 -1.19"}, "path": {"about": "Energies here are r²SCAN's with the quicker settings, over form A, which is the lowest with the final ones. These hops can be repeated without end, and each round advances the guest by 3.09 Å along [0 1 0] on average.", "forms": {"A": {"energy, eV": 0.0, "form": "The guest is on a site of Rh, 0.18 Å from its centre. Empty or shared site: Si (2.4 Å from the guest). An atom of Rh (2.5 Å from the guest) lies off the sites, 2.21 Å from an atom of Si. An atom of Si (2.9 Å from the guest) lies off the sites, 2.21 Å from an atom of Rh."}, "B": {"energy, eV": 0.48, "form": "The guest lies off the sites, 1.93 Å from the nearest."}, "C": {"energy, eV": 0.54, "form": "The guest lies off the sites, 1.56 Å from the nearest. Empty or shared site: Si (1.6 Å from the guest). An atom of Si (2.4 Å from the guest) lies off the sites, 2.2 Å from an atom of Rh."}, "D": {"energy, eV": 0.9, "form": "The guest is on a site of Si, 0.5 Å from its centre. An atom of Si (2.4 Å from the guest) lies off the sites, 2.29 Å from an atom of Rh."}}, "hops": [{"from": "B", "to": "C", "in which": "an atom of Si moves 0.75 Å", "top, eV": 0.56}, {"from": "C", "to": "D", "in which": "the guest moves 1.41 Å", "top, eV": 0.96}, {"from": "D", "to": "C", "in which": "the guest moves 1.41 Å", "top, eV": 0.96}, {"from": "C", "to": "B", "in which": "an atom of Si moves 0.75 Å", "top, eV": 0.56}]}, "run_times": ["r²SCAN relaxation of the perfect supercell, in our DFT code (96 atoms): 36 s on 16 vCPUs (AMD EPYC).", "r²SCAN single points at the full cutoff, on the fine mesh with a search for lower electronic states, and on the coarse mesh, in our DFT code, 9 runs (96 to 97 atoms): 22 to 65 s each on one H100.", "single points in PBEsol, RPBE, optB86b-vdW, in our DFT code, 2 runs (96 to 97 atoms): 8 to 66 s each on one H100.", "relaxations of a reference crystal or molecule in each functional, in our DFT code, 8 runs (1 to 8 atoms): 5 to 69 s each on 8 vCPUs (AMD EPYC).", "a search for forms and paths with the learned potential PET-OMat-S 1.0, which only proposes structures, 2 runs (97 atoms): 940 to 1,232 s each on 8 vCPUs (AMD EPYC, Intel Xeon).", "a stretch of the search for the lowest path, which is many r²SCAN relaxations and elastic bands, in our DFT code (97 atoms): 1,272 s on one H100."]}